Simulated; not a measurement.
{"formula": "FrRbS2", "space_group": "Imm2", "property": "band gap", "method": {"name": "HSE06, without phonons or spin–orbit coupling, but for the values that name the coupling", "program": "dft", "known_error": "In our tests on 150 semiconductors to which it gave 1 to 4 eV, HSE06 missed the measured gap by 0.3 eV on average, and was up to about 1 eV too narrow in ionic ones."}, "notes": ["HSE06's band edges were sought on its k-mesh, at points where the ground state's bands lie at or near their edges, and where its own levels pointed to a narrower gap. So a place that symmetry doesn't fix is usually taken from those bands, and is only rough.", "The change that spin–orbit coupling makes to the gap is from HSE06 made self-consistent with it.", "Coordinates of k are in the reciprocal axes of the conventional cell.", "The remaining notes are on the crystal's structure and ground state.", "Nearly all the compounds of Fr from which the hull is built are copies of like elements' compounds, so a missing competing phase is likelier than usual."], "values": {"band_gap_eV": 2.54, "gap_type": "indirect", "valence_top_at": "Γ", "conduction_bottom_at": "near k = (0, 0.4, 0)", "least_direct_gap_eV": 2.81, "least_direct_gap_at": "near k = (0, 0.33, 0)", "band_gap_with_spin_orbit_eV": 2.52, "least_direct_gap_with_spin_orbit_eV": 2.75}, "structure": {"cell": {"a": 5.001, "b": 7.412, "c": 8.737}, "sites": [["Fr", "2a", 0, 0, 0], ["Rb", "2a", 0, 0, 0.4766], ["S", "4d", 0, 0.3571, 0.7515]], "relaxed_in": "r²SCAN+rVV10", "starting_structure": "a guess, made by putting other elements into another crystal's structure, with its cell estimated from like compounds, by learned potentials and a fit to DFT's volumes"}, "ground_state": {"method": "r²SCAN+rVV10", "program": "dft", "energy_above_hull_meV_per_atom": 30, "band_gap_eV": 1.78, "band_gap_with_spin_orbit_eV": 1.76, "magnetic_order": "none"}, "run_times": {"this_property": ["HSE06 single point with band energies, 2 runs (4 atoms): 9 s (32 k-points, bands at 2 k-points) and 11 s (75 k-points, bands at 4 k-points) on 16 vCPUs (Intel Xeon).", "HSE06+SOC single point with band energies (4 atoms, 32 k-points, bands at 2 k-points): 3.7 min on 16 vCPUs (Intel Xeon).", "Together these used 64 vCPU-minutes."]}}